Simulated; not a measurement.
{"formula": "FrPaB2O6", "space_group": "Pmn2_1", "property": "Bader charges", "method": {"name": "r²SCAN, with Bader's analysis of the density", "program": "our DFT code", "known_error": "In our tests on over 100 crystals, our DFT code's and VASP's mean charges of an element differed by 0.01 e in the median, and by about 0.3 e at most, in perchlorates, where our DFT code's match a calculation with all the electrons."}, "notes": ["Sites are numbered by element in the order of the structure's list, and are given only where an element's atoms differ by 0.05 e or more.", "A Bader charge is not an oxidation state: in a salt it's usually smaller, and in an alloy it also counts how the atoms share the space.", "Our own script averages the atoms' charges, and gives any maximum of the density on a bond between two like atoms of a non-metal or metalloid to those atoms.", "The values leave out spin–orbit coupling.", "The remaining notes are on the crystal's structure and ground state.", "Nearly all the compounds of Fr from which the hull is built are copies of like elements' compounds, so a missing competing phase is likelier than usual.", "Few compounds of Pa have been made, so a missing competing phase is likelier than usual.", "Where empty 5f levels set the gap, that in r²SCAN can be far narrower than a hybrid functional's, and we haven't tested it against measurement.", "With spin–orbit coupling a gap in r²SCAN is usually too narrow, so it needn't be nearer the real one than the gap without."], "values": {"mean_charges_e": {"Fr": 0.92, "Pa": 3.08, "B": 2.42, "O": -1.47}, "charges_of_unlike_sites_e": {"O1": -1.65, "O2": -1.2, "O3": -1.5, "O4": -1.5}, "mean_basin_volumes_Å3": {"Fr": 42.7, "Pa": 16.0, "B": 1.8, "O": 18.6}}, "structure": {"cell": {"a": 7.879, "b": 4.225, "c": 10.519}, "sites": [["Fr", "2a", 0, 0.0409, 0], ["Pa", "2a", 0, 0.4215, 0.3987], ["B", "4b", 0.1601, 0.5146, 0.6847], ["O", "2a", 0, 0.5333, 0.7421], ["O", "2a", 0, 0.9211, 0.398], ["O", "4b", 0.1806, 0.4338, 0.5605], ["O", "4b", 0.2048, 0.4151, 0.2596]], "relaxed_in": "r²SCAN", "starting_structure": "a guess, made by putting other elements into a known structure and scaling its cell"}, "ground_state": {"method": "r²SCAN", "program": "our DFT code", "energy_above_hull_meV_per_atom": 0, "magnetic_order": "none"}, "run_times": {"this_property": ["Our DFT code, r²SCAN single point with Bader charges (20 atoms, 120 k-points): 1.9 min on 4 vCPUs (Intel Xeon)."]}}